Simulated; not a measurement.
{"film": "amorphous Ga–Zn oxide (Ga:Zn = 2:1)", "defect": "an added N₂ molecule", "series": "N₂ molecules in amorphous Ga–Zn oxide (Ga:Zn = 2:1), from site to site", "method": "Plane-wave PAW DFT in our DFT code, at the one k-point (¼, ¼, ¼) and at the film's own fixed lattice. r²SCAN found the structures, with the middle of a smooth cutoff at 330 eV in the searches and then at 540 eV. HSE06, DD-PBE0 and HISS are single points at those structures, at 510 eV. DD-PBE0 has 1/ε∞ = 0.313 of exact exchange, by the film's calculated ε∞, and HISS is a double range-separated hybrid. An even number of electrons was relaxed without spin, and then tested for a lower magnetic state in r²SCAN, but not in the hybrids. \"HSE06, relaxed\" is no single point, but has each structure converged again in HSE06. At each charge DFT relaxed starting structures about the site. Where a first round of those gave a form of the wanted sort, with an even number of electrons, a learned potential proposed more. The lowest form of that sort was taken, which needn't be the lowest in the cell. Where hops were searched, it then settled, step by step, into any lower minimum that it reaches with its charge kept, either over less than 0.2 eV or, if that minimum is no hop away, by a way no higher than its lowest hop. The film wasn't annealed about it. Only whole, neutral N₂ was searched. The first starts lay within about 3.5 Å of the chosen O, and were followed wherever they relaxed to. No dispersion correction was added, which would lower a molecule's energy in the film. Its turning and rattling are treated as harmonic vibrations, which is crude in a wide void. A formation energy counts from the free molecule at rest. The edges are from a 2×2×2 mesh through Γ. Electrons that spread over more than a quarter of the atoms are the band's, and give no value. Atoms' charges and spins, lengths and harmonic wavenumbers are r²SCAN's, the last with all but the defect's own atoms held. A free energy adds the ideal gases, those atoms' modes and an O₂'s spin states, less the chosen O's three modes for each O of the film that those atoms include or replace, and no other change in the film's vibrations or edges. To see whether the glass itself had relaxed, each of r²SCAN's forms was undone and relaxed, which can miss a gain. A form one hop away wasn't, and may include one. It's the end of a hop that was recorded, and others may end lower. In, Ga and Zn count as bonded to O, F or N within 2.65, 2.35 and 2.5 Å, and to Cl within 0.35 more. Two anions are bonded within 2.1 Å, or 2.3 with Cl. A metal's count of O leaves out an added O₂. Its bond to O is broken or made if it passes that length by 0.15 Å on both sides. Coordinates are in Å from the middle of the defect's anions, or from the O that has most of a lone hole, as are a form's distances to the chosen site and to other forms. The film's change leaves out any atom that is added or taken out, with its bonds.", "film's_making": "The film is modelled by 8 cubic, periodic and stoichiometric cells of 168 atoms, with no surface and no hydrogen of their own. A learned potential cooled each from a melt, at 10 K/ps from 1,900 to 700 K, at no pressure. r²SCAN relaxed the cells to zero pressure, though a cube keeps a shear stress of about 1 GPa, and aged them: it put a vacancy (neutral, and +2) or a proton at each O, or a hydride beside each metal atom, relaxed, undid that and relaxed again, and kept any form that was over 0.04 eV lower with no O–O or metal–metal bond. A wider search can still find lower ones. A sputtered or ALD film isn't made so, and its structure may differ.", "known_errors": "At 30 sites of ten such defects in three compositions, r²SCAN's search was repeated with up to twice the starts and other random shakes. Of their 55 forms, 51 kept their energy within 0.05 eV. The other four differed by 0.3 to 0.5 eV (20 to 35% of r²SCAN's mean gap), two each way, so a search can miss a lower form. In cells four times as large, relaxed again in r²SCAN at the lower cutoff and with no new search, 55 formation energies moved by 0.13 eV, and 39 levels by 0.12 (root mean squares; both about 9% of that gap). Those of charged added O, of two holes and of two trapped electrons moved by up to 0.5. At the same structures, 16 r²SCAN levels differed in VASP by 0.04 eV, and 47 formation energies by 0.08 (root mean squares; 3 and 6% of that gap).", "lab_check": "No energy or level of this defect in an amorphous film was compared with a measurement, so those and their trends with composition are unchecked.", "cell": {"atoms": "Ga48 Zn24 O96", "side_Å": 12.84, "film's_density_g/cm³": 5.08}, "site": "cell 6, site 140, an O that was chosen beside its cell's widest void", "cell's_gap_eV": {"r²SCAN": 2.04, "HSE06": 3.28, "DD-PBE0": 4.63, "HISS": 4.24, "HSE06, relaxed": 3.31}, "charges": [{"charge": "0", "starting_structures": "27", "it_is": "an N₂ molecule", "bonds": ["N–N at 1.094 Å"], "its_anions": [{"atom": "N", "its_metals_(and_how_many_O_each_has)": "none", "Bader_charge_e": 0.0}, {"atom": "N", "its_metals_(and_how_many_O_each_has)": "Zn at 2.34 Å (3 O)", "Bader_charge_e": -0.08}], "from_the_chosen_site_Å": 2.77, "film's_change": {"furthest_move": "O by 0.34 Å"}, "atoms_within_3.5_Å_xyz": "N -0.48 -0.02 -0.26; N 0.48 0.02 0.26; Zn 2.58 -0.98 -0.05; O -0.99 2.41 -1.13; O -2.40 -0.64 1.49; O 0.21 1.05 2.74; Ga -1.16 1.18 -2.47; O 0.47 0.32 -2.93; Zn 0.06 -2.98 0.59; O 1.69 -2.59 -0.29; O -1.46 -2.68 -0.67; O 3.12 0.23 -1.35; Ga -2.89 -1.83 0.17; Ga 0.07 2.79 2.02; O -0.45 -2.44 2.40", "its_own_atoms'_wavenumbers_cm⁻¹": [2382, 242, 224, 181, 170, 122], "formation_energy_eV": {"r²SCAN": 0.51, "HSE06": 0.89, "DD-PBE0": 0.86, "HISS": 0.81, "HSE06, relaxed": 0.89}, "to_add_for_a_free_energy_eV": {"against": "1 bar of N₂", "100 °C": 0.6}}], "note_on_the_runs": "A run of rough relaxations has up to four, with the time of all and the steps of the longest.", "run_times": ["rough r²SCAN relaxations of a search, in our DFT code, 9 runs (168 to 170 atoms): 83 to 1,016 s each on 4 vCPUs (AMD EPYC, Intel Xeon).", "relaxations with a learned potential, and not DFT (170 atoms): 6 s on one shared H100.", "r²SCAN relaxation and single point, in our DFT code, 2 runs (168 to 170 atoms): 210 to 251 s each on 8 vCPUs (AMD EPYC).", "single points in HSE06, DD-PBE0, HISS, with the search for lower states, in our DFT code, 2 runs (168 to 170 atoms): 38 to 45 s each on one H100.", "HSE06 relaxation and single point, in our DFT code, 2 runs (168 to 170 atoms): 22 to 24 s each on one H100.", "r²SCAN force constants by finite differences, in our DFT code, 2 runs (168 to 170 atoms): 404 to 509 s each on 8 vCPUs (AMD EPYC, Intel Xeon).", "the molecule N₂ in each method, with its modes, in our DFT code (2 atoms): 212 s on 8 vCPUs (Intel Xeon).", "single points in r²SCAN, HSE06, DD-PBE0, HISS, with the search for lower states, in our DFT code (168 atoms): 120 s on one H100.", "single points in HSE06, with the search for lower states, in our DFT code (168 atoms): 36 s on one H100."]}